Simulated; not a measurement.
{"property": "how strain changes a point defect's energies", "host": "polar orthorhombic HfO2", "formula": "HfO2", "defect": "Si on a site of Hf paired with an interstitial O", "symbol": "Si_Hf–O_i", "method": "Plane-wave PAW DFT, in a supercell of 144 sites with one k-point away from Γ, Gaussian smearing of 0.01 eV and no symmetry, at 0 K and without vibrations, dispersion or spin–orbit coupling. Each charge starts from its own lowest site, structure and spin, which a search of many sites, rebonded shapes and random moves had found in r²SCAN and HSE06, without strain and with an older build. HSE06 relaxed the atoms to 0.005 eV/Å without strain, and to 0.01 at each strain of the series. DD-r²SCAN and r²SCAN each moved the atoms again, without strain. Each method has its own lattice and elastic constants, and its cutoff's middle is 510 eV in HSE06, 570 eV in DD-r²SCAN and 570 eV in r²SCAN. DD-r²SCAN is a dielectric-dependent global hybrid on r²SCAN, whose 21.2% of exact exchange is the inverse of r²SCAN's optical permittivity. Each relaxed cell was searched for lower electronic states, with an open shell's net spin held. A strained one starts from the unstrained structure and magnetic order, so another form may come lower under strain. Dipoles come from the stress less the perfect supercell's, averaged over the defect's own symmetry. Charged formation energies have Kumagai and Oba's correction, with r²SCAN's static permittivity and its slope in the strain. Their dipoles take the band edge's own slope, in place of the program's estimated offset.", "known_error": "Against measurements, and as a share of their mean size, HSE06 missed the volumes of 12 dopants in Si, Ge, GaAs and diamond by 20% on average, the pressure shifts of 16 levels in Si, Ge, GaAs and InP by 19%, and the traceless dipoles of 6 defects in Si and diamond by 26%, with every clear sign right. Most of those levels' shifts are largely the band's own. No other host was checked, and so no oxide or nitride.", "definitions": "Strain and stress are positive in tension. The conventional cell's a lies along x and its b in the plane of x and y, and tensors are listed as xx, yy, zz, yz, xz and xy. The elastic dipole is minus the formation energy's slope in the strain, with the atoms' chemical potentials fixed. The relaxation volume is that energy's slope in the pressure, where 1 Å³ is 6.24 meV/GPa. It's the crystal's change of volume at a fixed number of sites. An atom's listed neighbours are only its nearest, and may leave out bonds that are over about a tenth longer. A charged defect's values depend on where its electrons go, and have the Fermi level tied to the valence band's top unless they name the conduction band. Where a strain splits either edge, dipoles and slopes take its mean, while the series takes the highest valence state and the lowest conduction one. Under biaxial strain the crystal is a film on the named plane with a free face, and under uniaxial stress a bar along the named direction with free sides, both by linear elasticity. The values hold only for the printed form and its copies under the host's symmetry. Any form on an unlike site or along an unlike bond wasn't strained, though it can lie close in energy and have slopes of the other sign.", "notes": ["By the search it can also take the charge -4 and +2, at which it wasn't strained.", "All the methods share a supercell and k-point that needn't have the host's symmetry. Where an unpaired electron has nearly equal orbitals to choose from, that can pick one or turn the dipole."], "host_crystal": {"space_group": "Pca2_1", "a_b_c_Å": {"HSE06": [5.245, 5.034, 5.061], "DD-r²SCAN": [5.226, 5.017, 5.043], "r²SCAN": [5.246, 5.03, 5.059]}, "volume_per_atom_Å3": {"HSE06": 11.14, "DD-r²SCAN": 11.02, "r²SCAN": 11.12}, "bulk_modulus_GPa": {"HSE06": 222, "DD-r²SCAN": 235, "r²SCAN": 223}, "elastic_constants_in_HSE06_GPa": {"C11": 384, "C12": 146, "C13": 108, "C22": 425, "C23": 134, "C33": 416, "C44": 100, "C55": 93, "C66": 137}, "band_gap_eV": {"HSE06": 6.09, "DD-r²SCAN": 6.9, "r²SCAN": 4.94}, "gap_under_pressure_meV_per_GPa": {"HSE06": 8.8, "DD-r²SCAN": 11.3, "r²SCAN": 11.1}, "dipole_to_add_per_unit_charge_for_the_conduction_band_in_HSE06_eV": [-0.1, 2.9, 3.4, 0.0, 0.0, 0.0]}, "states": [{"charge": 1, "net_spin_μB": 1, "structure_in_HSE06": {"point_group_within_0.04_Å": "1", "in_words": "One Si has 6 O at 1.72 to 1.88 Å, and lies 0.63 Å from a site of Hf, which in the perfect crystal has 7 neighbours at a mean 2.15 Å. One O lies between the sites, with 1 O at 1.29 Å and 1 Si at 1.82 Å. The host's other largest moves are O by 0.49 Å and O by 0.46 Å. The largest moments, in μB, are 0.52 on O and 0.30 on O.", "nearest_atoms_Å": ["Si -0.54 0.45 0.57", "O 0.55 -0.44 -0.59", "O 0.64 -1.72 -0.41", "O -1.51 1.51 1.52", "O 0.89 1.28 1.21", "O -0.62 -0.69 1.93", "O -0.98 1.50 -0.84", "O -1.81 -0.65 -0.28", "O 1.76 1.49 -1.25"]}, "Bader_charges_and_volumes_in_HSE06": "Si +3.30 e and 2.6 Å³; O -0.41 e and 9.2 Å³; the perfect host's Hf +2.78 e and 9.7 Å³; the perfect host's O -1.39 e and 11.9 Å³", "elastic_dipole_eV": {"HSE06": [13.8, 7.1, 0.5, 1.7, -3.1, -6.6], "DD-r²SCAN": [12.8, 7.2, -0.3, 1.8, -3.6, -6.7], "r²SCAN": [12.3, 7.1, 0.3, 1.8, -3.0, -5.9]}, "relaxation_volume_Å3": {"HSE06": 5.3, "DD-r²SCAN": 4.5, "r²SCAN": 4.7}, "relaxation_volume_with_the_Fermi_level_at_the_conduction_band_Å3": {"HSE06": 6.7, "DD-r²SCAN": 6.3, "r²SCAN": 6.5}, "slopes_of_the_formation_energy": {"meV_per_%_of_biaxial_strain": {"(0 0 1)": {"HSE06": -206, "DD-r²SCAN": -202, "r²SCAN": -192}}, "meV_per_%_of_strain_under_uniaxial_stress": {"[1 0 0]": {"HSE06": -117, "DD-r²SCAN": -107, "r²SCAN": -101}}}}, {"charge": 0, "net_spin_μB": 0, "structure_in_HSE06": {"point_group_within_0.1_Å": "1", "in_words": "One Si has 6 O at 1.72 to 1.89 Å, and lies 0.49 Å from a site of Hf, which in the perfect crystal has 7 neighbours at a mean 2.15 Å. One O lies between the sites, with 1 O at 1.40 Å and 1 Si at 1.72 Å. The host's other largest moves are O by 0.57 Å, O by 0.45 Å and O by 0.34 Å.", "nearest_atoms_Å": ["Si -0.58 0.39 0.49", "O 0.59 -0.38 -0.50", "O 0.54 -1.78 -0.44", "O -1.60 1.49 1.46", "O -0.73 -0.69 1.91", "O 0.80 1.34 1.22", "O -1.12 1.52 -0.89", "O -1.93 -0.66 -0.32", "O 1.67 1.61 -1.29"]}, "Bader_charges_and_volumes_in_HSE06": "Si +3.29 e and 2.7 Å³; O -0.82 e and 10.2 Å³", "elastic_dipole_eV": {"HSE06": [9.4, 11.4, -1.0, 0.8, -1.6, -4.5], "DD-r²SCAN": [8.6, 11.8, -1.5, 1.0, -1.9, -4.4], "r²SCAN": [8.9, 12.2, -1.1, 1.0, -1.6, -4.1]}, "relaxation_volume_Å3": {"HSE06": 4.6, "DD-r²SCAN": 4.1, "r²SCAN": 4.6}, "slopes_of_the_formation_energy": {"meV_per_%_of_biaxial_strain": {"(0 0 1)": {"HSE06": -214, "DD-r²SCAN": -213, "r²SCAN": -218}}, "meV_per_%_of_strain_under_uniaxial_stress": {"[1 0 0]": {"HSE06": -62, "DD-r²SCAN": -52, "r²SCAN": -55}}}}, {"charge": -2, "net_spin_μB": 0, "structure_in_HSE06": {"point_group_within_0.1_Å": "1", "in_words": "One Si has 4 O at 1.66 to 1.69 Å, and lies on a site of Hf, which in the perfect crystal has 7 neighbours at a mean 2.15 Å. One O lies between the sites, with 2 Hf at 2.00 Å, 1 Hf at 2.20 Å and 2 O at 2.37 Å. One O lies between the sites, with 1 Si at 1.66 Å and 2 Hf at 2.17 to 2.20 Å. A site of O, which in the perfect crystal has 3 neighbours at a mean 2.10 Å, is empty, with 1 Hf at 1.86 Å, 1 Si at 2.10 Å and 1 Hf at 2.19 Å from its middle. A site of O, which in the perfect crystal has 3 neighbours at a mean 2.10 Å, is empty, with 2 Hf at 2.03 to 2.10 Å and 1 Si at 2.16 Å from its middle. In all, the count of empty sites is 2, and that of guests and atoms off their own sites 4. The host's other largest moves are O by 0.53 Å, O by 0.49 Å, O by 0.40 Å and O by 0.37 Å.", "nearest_atoms_Å": ["Si 0.93 -0.83 -0.56", "O -0.78 0.80 -2.10", "O -0.36 -0.08 0.14", "O 0.62 -0.09 2.37", "O 1.75 0.47 -1.22", "O 0.18 -1.81 -1.72", "O 1.98 -1.72 0.43", "Hf -1.55 1.64 -0.45", "Hf -1.33 -0.81 -3.15", "Hf 1.30 1.79 2.18", "Hf -1.23 -0.87 2.01", "Hf 1.07 1.64 -2.93", "O 0.01 3.00 -1.74", "O 0.38 0.10 -4.05", "O -1.03 -0.02 4.14", "O -2.40 0.69 -4.06"]}, "Bader_charges_and_volumes_in_HSE06": "Si +3.28 e and 2.9 Å³; O -1.33 e and 10.5 Å³; O -1.54 e and 11.9 Å³", "elastic_dipole_eV": {"HSE06": [7.2, 7.1, 21.0, 12.2, -3.8, 1.8], "DD-r²SCAN": [6.2, 7.1, 21.2, 12.4, -3.9, 1.5], "r²SCAN": [6.8, 7.3, 21.0, 11.7, -3.7, 1.4]}, "relaxation_volume_Å3": {"HSE06": 8.6, "DD-r²SCAN": 8.0, "r²SCAN": 8.6}, "relaxation_volume_with_the_Fermi_level_at_the_conduction_band_Å3": {"HSE06": 5.8, "DD-r²SCAN": 4.4, "r²SCAN": 5.0}, "slopes_of_the_formation_energy": {"meV_per_%_of_biaxial_strain": {"(0 0 1)": {"HSE06": -21, "DD-r²SCAN": -5, "r²SCAN": -15}}, "meV_per_%_of_strain_under_uniaxial_stress": {"[1 0 0]": {"HSE06": -16, "DD-r²SCAN": -3, "r²SCAN": -9}}}}], "levels": [{"transition": "(+1/0)", "above_the_valence_band_eV": {"HSE06": 1.21, "DD-r²SCAN": 1.58, "r²SCAN": 0.53}, "growth_of_its_distance_from_the_valence_band_meV_per_GPa": {"HSE06": -4, "DD-r²SCAN": -2, "r²SCAN": -1}, "growth_of_its_distance_from_the_conduction_band_meV_per_GPa": {"HSE06": 13, "DD-r²SCAN": 14, "r²SCAN": 12}}, {"transition": "(0/-2)", "above_the_valence_band_eV": {"HSE06": 2.32, "DD-r²SCAN": 2.63, "r²SCAN": 1.42}, "growth_of_its_distance_from_the_valence_band_meV_per_GPa": {"HSE06": 12, "DD-r²SCAN": 12, "r²SCAN": 12}, "growth_of_its_distance_from_the_conduction_band_meV_per_GPa": {"HSE06": -4, "DD-r²SCAN": -1, "r²SCAN": -1}}], "agreement_of_the_methods": "Each of the defect's volumes and slopes has 3 methods. Of the 14 that aren't close to zero, they agree on every sign, and their range is a median 13% of the largest size. They agree on the order of the charges' volumes.", "series_in_HSE06": {"hydrostatic_pressure": {"volume_change_%": [-1.5, 0.0, 1.5], "pressure_GPa": [3.48, 0.0, -3.15], "band_gap_eV": [6.121, 6.085, 6.062], "charge_+1": {"change_in_formation_energy_meV": [101, 0, -122], "the_same_at_the_conduction_band_meV": [137, 0, -145], "mean_distance_from_Si_to_its_6_nearest_O_Å": [1.794, 1.799, 1.803], "mean_distance_from_O_to_its_1_nearest_O_Å": [1.294, 1.294, 1.294]}, "charge_0": {"change_in_formation_energy_meV": [89, 0, -104], "mean_distance_from_Si_to_its_6_nearest_O_Å": [1.809, 1.813, 1.817], "mean_distance_from_O_to_its_1_nearest_O_Å": [1.402, 1.403, 1.404]}, "charge_-2": {"change_in_formation_energy_meV": [155, 0, -181], "mean_distance_from_Si_to_its_4_nearest_O_Å": [1.679, 1.677, 1.675], "mean_distance_from_O_to_its_3_nearest_Hf_Å": [2.06, 2.066, 2.073], "mean_distance_from_O_to_its_1_nearest_Si_Å": [1.655, 1.656, 1.658]}, "(+1/0)_above_the_valence_band_eV": [1.198, 1.21, 1.227], "(0/-2)_above_the_valence_band_eV": [2.358, 2.325, 2.287]}, "biaxial_strain_on_(0 0 1)": {"strain_%": [-2.0, -1.0, 0.0, 1.0, 2.0], "stress_GPa": [-10.51, -5.04, 0.0, 4.52, 8.34], "volume_change_per_unit_strain": 1.42, "band_gap_eV": [6.093, 6.098, 6.085, 6.081, 6.102], "rise_of_the_valence_top_beyond_its_mean_slope_meV": [17, -2, 0, -3, -18], "charge_+1": {"change_in_formation_energy_meV": [374, 191, 0, -229, -504], "the_same_at_the_conduction_band_meV": [381, 203, 0, -233, -487], "mean_distance_from_Si_to_its_6_nearest_O_Å": [1.789, 1.794, 1.799, 1.803, 1.807], "mean_distance_from_O_to_its_1_nearest_O_Å": [1.294, 1.294, 1.294, 1.294, 1.294]}, "charge_0": {"change_in_formation_energy_meV": [378, 201, 0, -228, -486], "mean_distance_from_Si_to_its_6_nearest_O_Å": [1.806, 1.809, 1.813, 1.817, 1.821], "mean_distance_from_O_to_its_1_nearest_O_Å": [1.397, 1.4, 1.403, 1.406, 1.409]}, "charge_-2": {"change_in_formation_energy_meV": [-181, -27, 0, -52, -189], "mean_distance_from_Si_to_its_4_nearest_O_Å": [1.683, 1.68, 1.677, 1.674, 1.67], "mean_distance_from_O_to_its_3_nearest_Hf_Å": [2.056, 2.061, 2.066, 2.073, 2.083], "mean_distance_from_O_to_its_1_nearest_Si_Å": [1.653, 1.653, 1.656, 1.659, 1.663]}, "(+1/0)_above_the_valence_band_eV": [1.215, 1.221, 1.21, 1.21, 1.228], "(0/-2)_above_the_valence_band_eV": [2.045, 2.21, 2.325, 2.413, 2.474]}, "uniaxial_stress_along_[1 0 0]": {"strain_%": [-1.0, 0.0, 1.0], "stress_GPa": [-3.36, 0.0, 3.11], "volume_change_per_unit_strain": 0.54, "band_gap_eV": [6.071, 6.085, 6.102], "charge_+1": {"change_in_formation_energy_meV": [107, 0, -129], "the_same_at_the_conduction_band_meV": [92, 0, -113], "mean_distance_from_Si_to_its_6_nearest_O_Å": [1.799, 1.799, 1.798], "mean_distance_from_O_to_its_1_nearest_O_Å": [1.295, 1.294, 1.294]}, "charge_0": {"change_in_formation_energy_meV": [52, 0, -73], "mean_distance_from_Si_to_its_6_nearest_O_Å": [1.813, 1.813, 1.812], "mean_distance_from_O_to_its_1_nearest_O_Å": [1.403, 1.403, 1.403]}, "charge_-2": {"change_in_formation_energy_meV": [-7, 0, -29], "mean_distance_from_Si_to_its_4_nearest_O_Å": [1.679, 1.677, 1.674], "mean_distance_from_O_to_its_3_nearest_Hf_Å": [2.061, 2.066, 2.072], "mean_distance_from_O_to_its_1_nearest_Si_Å": [1.655, 1.656, 1.657]}, "(+1/0)_above_the_valence_band_eV": [1.155, 1.21, 1.266], "(0/-2)_above_the_valence_band_eV": [2.295, 2.325, 2.347]}}, "run_times": ["HSE06 relaxation and search for lower states of the perfect supercell, in the DFT code (144 atoms): 43 s on one H200.", "HSE06 relaxation and search for lower states, in the DFT code, 3 runs (145 atoms): 40 to 47 s each on one H200.", "HSE06 relaxations and searches for lower states under strain of the perfect supercell, in the DFT code, 3 runs (144 atoms): 71 to 142 s each on one H200.", "HSE06 relaxations and searches for lower states under strain, in the DFT code, 3 runs (145 atoms): 260 to 284 s each on one H200.", "DD-r²SCAN relaxation and search for lower states of the perfect supercell, in the DFT code (144 atoms): 57 s on one H100.", "DD-r²SCAN relaxation and search for lower states, in the DFT code, 3 runs (145 atoms): 51 to 59 s each on one H200.", "r²SCAN relaxation and search for lower states of the perfect supercell, in the DFT code (144 atoms): 171 s on 16 vCPUs (AMD EPYC).", "r²SCAN relaxation and search for lower states, in the DFT code, 3 runs (145 atoms): 151 to 252 s each on 16 vCPUs (AMD EPYC, Intel Xeon)."]}